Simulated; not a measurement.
{"series": "Paramagnetic pairs with C on a site of O in Hf₀.₅Zr₀.₅O₂ in hafnia's polar orthorhombic form, with Hf and Zr in alternate (001) planes, at the charge +1", "what_changes": "its partner (a small v is a vacancy)", "about": "These values are gathered from the members' own records, and the series may have further members that aren't given here. A pair of members is compared in the methods that have both. The methods disagree on it if two put it in opposite orders, each by more than any stated margin, and it's otherwise too close to tell if one is within that margin. Signs are counted likewise. A percentage is null where the mean size is within the margin. Agreement between methods doesn't show that they're right.", "quantities": [{"quantity": "the principal hyperfine coupling of ¹⁷⁷Hf, for the shell and along the axis where it's largest in HSE06, in MHz", "methods_and_checks": ["These are calculated by DFT in VASP, in HSE06, a dielectric-dependent PBE0, r²SCAN and PBEsol, all at HSE06's static structure, with no spin–orbit coupling. Even in the hybrids, a small isotropic part can be off by tens of per cent or more for that reason, as each record's tests on radicals show. Each cell has one k-point. For the same spin density a coupling goes as 1/S. Against measured couplings, HSE06's median error in size was 7% for nuclei other than transition-metal guests' own, which passed our check, and 39% for those, which missed it: d³ and d⁵ ions were too small, and the d⁷ and d⁸ ions of Co, Ni and Cu too large."], "members": [{"member": "C_O, S = 1/2", "note": "on site 3 of O's 4 kinds (2 Hf and 2 Zr at a mean 2.19 Å in the crystal) and site 4 of O's 4 kinds (2 Hf and 2 Zr at a mean 2.19 Å in the crystal); a small coupling of Zr is rough; the PAW file's error in its metal's a is large; never the lowest charge", "HSE06": -13.6, "DD-PBE0": -12.9, "r²SCAN": -15.6, "PBEsol": -9.31}, {"member": "Mg_Hf, S = 1/2", "note": "on site 2 of O's 4 kinds (2 Hf and 1 Zr at a mean 2.11 Å in the crystal); a small coupling of Zr is rough; never the lowest charge", "HSE06": -16.0, "DD-PBE0": -14.8, "r²SCAN": -23.2, "PBEsol": -8.56}, {"member": "Si_Hf, S = 1/2", "note": "on site 2 of O's 4 kinds (2 Hf and 1 Zr at a mean 2.11 Å in the crystal); a small coupling of Zr is rough", "HSE06": 26.5, "DD-PBE0": 27.2, "r²SCAN": 26.8, "PBEsol": 30.8}, {"member": "Sr_Hf, S = 1/2", "note": "on site 3 of O's 4 kinds (2 Hf and 2 Zr at a mean 2.19 Å in the crystal); a small coupling of Zr is rough; never the lowest charge", "HSE06": 12.0, "DD-PBE0": 12.3, "r²SCAN": 7.38}, {"member": "Ti_Hf, S = 1/2", "note": "on site 2 of O's 4 kinds (2 Hf and 1 Zr at a mean 2.11 Å in the crystal); a small coupling of Zr is rough; the PAW file's error in its metal's a is large; never the lowest charge", "HSE06": 74.5, "DD-PBE0": 74.5, "r²SCAN": 68.4, "PBEsol": 74.3}, {"member": "W_Hf, S = 1/2", "note": "on site 2 of O's 4 kinds (2 Hf and 1 Zr at a mean 2.11 Å in the crystal); a small coupling of Zr is rough; the PAW file's error in its metal's a is large; never the lowest charge", "HSE06": -11.4, "DD-PBE0": -11.1, "r²SCAN": -14.5, "PBEsol": -9.15}, {"member": "v_O, S = 1/2", "note": "on site 3 of O's 4 kinds (2 Hf and 2 Zr at a mean 2.19 Å in the crystal) and site 4 of O's 4 kinds (2 Hf and 2 Zr at a mean 2.19 Å in the crystal); a small coupling of Zr is rough; never the lowest charge", "HSE06": -23.4, "DD-PBE0": -22.7, "r²SCAN": -29.8, "PBEsol": -18.5}]}, {"quantity": "the principal hyperfine coupling of ¹⁷O, for the shell and along the axis where it's largest in HSE06, in MHz", "methods_and_checks": ["These are calculated by DFT in VASP, in HSE06, a dielectric-dependent PBE0, r²SCAN and PBEsol, all at HSE06's static structure, with no spin–orbit coupling. Even in the hybrids, a small isotropic part can be off by tens of per cent or more for that reason, as each record's tests on radicals show. Each cell has one k-point. For the same spin density a coupling goes as 1/S. Against measured couplings, HSE06's median error in size was 7% for nuclei other than transition-metal guests' own, which passed our check, and 39% for those, which missed it: d³ and d⁵ ions were too small, and the d⁷ and d⁸ ions of Co, Ni and Cu too large."], "members": [{"member": "C_O, S = 1/2", "note": "on site 3 of O's 4 kinds (2 Hf and 2 Zr at a mean 2.19 Å in the crystal) and site 4 of O's 4 kinds (2 Hf and 2 Zr at a mean 2.19 Å in the crystal); a small coupling of Zr is rough; the PAW file's error in its metal's a is large; never the lowest charge", "HSE06": -19.0, "DD-PBE0": -18.7, "r²SCAN": -20.7, "PBEsol": -17.0}, {"member": "Mg_Hf, S = 1/2", "note": "on site 2 of O's 4 kinds (2 Hf and 1 Zr at a mean 2.11 Å in the crystal); a small coupling of Zr is rough; never the lowest charge", "HSE06": -57.4, "DD-PBE0": -55.6, "r²SCAN": -63.3, "PBEsol": -45.0}, {"member": "Si_Hf, S = 1/2", "note": "on site 2 of O's 4 kinds (2 Hf and 1 Zr at a mean 2.11 Å in the crystal); a small coupling of Zr is rough", "HSE06": -33.3, "DD-PBE0": -32.7, "r²SCAN": -42.9, "PBEsol": -28.4}, {"member": "Sr_Hf, S = 1/2", "note": "on site 3 of O's 4 kinds (2 Hf and 2 Zr at a mean 2.19 Å in the crystal); a small coupling of Zr is rough; never the lowest charge", "HSE06": -40.1, "DD-PBE0": -39.2, "r²SCAN": -47.0, "PBEsol": -33.4}, {"member": "Ti_Hf, S = 1/2", "note": "on site 2 of O's 4 kinds (2 Hf and 1 Zr at a mean 2.11 Å in the crystal); a small coupling of Zr is rough; the PAW file's error in its metal's a is large; never the lowest charge", "HSE06": -70.0, "DD-PBE0": -68.1, "r²SCAN": -77.2, "PBEsol": -58.5}, {"member": "W_Hf, S = 1/2", "note": "on site 2 of O's 4 kinds (2 Hf and 1 Zr at a mean 2.11 Å in the crystal); a small coupling of Zr is rough; the PAW file's error in its metal's a is large; never the lowest charge", "HSE06": -53.9, "DD-PBE0": -52.8, "r²SCAN": -57.3, "PBEsol": -46.8}, {"member": "v_O, S = 1/2", "note": "on site 3 of O's 4 kinds (2 Hf and 2 Zr at a mean 2.19 Å in the crystal) and site 4 of O's 4 kinds (2 Hf and 2 Zr at a mean 2.19 Å in the crystal); a small coupling of Zr is rough; never the lowest charge", "HSE06": -61.7, "DD-PBE0": -61.1, "r²SCAN": -66.2, "PBEsol": -59.5}], "agreement": {"margin": 1.0, "all methods": {"on_each_member's_sign": {"agree": 7, "disagree": 0}, "on_each_pair's_order": {"agree": 19, "disagree": 1, "too_close_to_tell": 1}}, "DD-PBE0 against HSE06": {"on_each_member's_sign": {"agree": 7, "disagree": 0}, "on_each_pair's_order": {"agree": 21, "disagree": 0}, "mean_difference": 1.03, "mean_absolute_difference_as_percent_of_the_mean_size": 2.1, "mean_absolute_difference_in_changes_between_members_as_percent_of_their_mean_size": 3.4}, "r²SCAN against HSE06": {"on_each_member's_sign": {"agree": 7, "disagree": 0}, "on_each_pair's_order": {"agree": 21, "disagree": 0}, "mean_difference": -5.6, "mean_absolute_difference_as_percent_of_the_mean_size": 11.7, "mean_absolute_difference_in_changes_between_members_as_percent_of_their_mean_size": 14.8}, "PBEsol against HSE06": {"on_each_member's_sign": {"agree": 7, "disagree": 0}, "on_each_pair's_order": {"agree": 19, "disagree": 1, "too_close_to_tell": 1}, "mean_difference": 6.69, "mean_absolute_difference_as_percent_of_the_mean_size": 14.0, "mean_absolute_difference_in_changes_between_members_as_percent_of_their_mean_size": 22.9}}}, {"quantity": "the principal hyperfine coupling of ⁹¹Zr, for the shell and along the axis where it's largest in HSE06, in MHz", "methods_and_checks": ["These are calculated by DFT in VASP, in HSE06, a dielectric-dependent PBE0, r²SCAN and PBEsol, all at HSE06's static structure, with no spin–orbit coupling. Even in the hybrids, a small isotropic part can be off by tens of per cent or more for that reason, as each record's tests on radicals show. Each cell has one k-point. For the same spin density a coupling goes as 1/S. Against measured couplings, HSE06's median error in size was 7% for nuclei other than transition-metal guests' own, which passed our check, and 39% for those, which missed it: d³ and d⁵ ions were too small, and the d⁷ and d⁸ ions of Co, Ni and Cu too large."], "members": [{"member": "C_O, S = 1/2", "note": "on site 3 of O's 4 kinds (2 Hf and 2 Zr at a mean 2.19 Å in the crystal) and site 4 of O's 4 kinds (2 Hf and 2 Zr at a mean 2.19 Å in the crystal); a small coupling of Zr is rough; the PAW file's error in its metal's a is large; never the lowest charge", "HSE06": 47.6, "DD-PBE0": 42.1, "r²SCAN": 37.0, "PBEsol": 40.6}, {"member": "Mg_Hf, S = 1/2", "note": "on site 2 of O's 4 kinds (2 Hf and 1 Zr at a mean 2.11 Å in the crystal); a small coupling of Zr is rough; never the lowest charge", "HSE06": -25.3, "DD-PBE0": -24.7, "r²SCAN": -22.6, "PBEsol": -27.6}, {"member": "Si_Hf, S = 1/2", "note": "on site 2 of O's 4 kinds (2 Hf and 1 Zr at a mean 2.11 Å in the crystal); a small coupling of Zr is rough", "HSE06": -17.0, "DD-PBE0": -17.4, "r²SCAN": -16.0, "PBEsol": -20.5}, {"member": "Sr_Hf, S = 1/2", "note": "on site 3 of O's 4 kinds (2 Hf and 2 Zr at a mean 2.19 Å in the crystal); a small coupling of Zr is rough; never the lowest charge", "HSE06": -46.7, "DD-PBE0": -44.0, "PBEsol": -39.9}, {"member": "Ti_Hf, S = 1/2", "note": "on site 2 of O's 4 kinds (2 Hf and 1 Zr at a mean 2.11 Å in the crystal); a small coupling of Zr is rough; the PAW file's error in its metal's a is large; never the lowest charge", "HSE06": -90.6, "DD-PBE0": -90.9, "r²SCAN": -83.5, "PBEsol": -85.2}, {"member": "W_Hf, S = 1/2", "note": "on site 2 of O's 4 kinds (2 Hf and 1 Zr at a mean 2.11 Å in the crystal); a small coupling of Zr is rough; the PAW file's error in its metal's a is large; never the lowest charge", "HSE06": 4.17, "DD-PBE0": 4.39, "r²SCAN": 6.27, "PBEsol": 3.28}, {"member": "v_O, S = 1/2", "note": "on site 3 of O's 4 kinds (2 Hf and 2 Zr at a mean 2.19 Å in the crystal) and site 4 of O's 4 kinds (2 Hf and 2 Zr at a mean 2.19 Å in the crystal); a small coupling of Zr is rough; never the lowest charge", "HSE06": -61.0, "DD-PBE0": -60.7, "r²SCAN": -56.2, "PBEsol": -54.1}]}]}